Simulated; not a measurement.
{"material": "P2/c MgWO₄(010) on Cmc2₁ Ge₂ON₂(010)", "family": "junctions of semiconductors and insulators", "design": {"substrate": "Ge2ON2", "film": "MgWO4", "fit": 1}, "method": "One abrupt interface between two stoichiometric slabs in vacuum, at 0 K, with the film strained to the substrate. Indices are on the axes of each space group's standard setting. Each crystal was relaxed beforehand in r²SCAN+rVV10 in VASP. The learned potential PET-MAD ranked its faces and endings, and with D3 chose the arrangement, and but for magnetic metals and some other magnets set the film's thinning and inner displacements and each slab's far face, which DFT holds as they are. r²SCAN+rVV10 in our DFT code (PAW, 480 eV, dipole correction) relaxed up to 6 Å on each side of the interface, and the same atoms of each slab alone, for up to three pairs of endings. The values are those of the pair with the highest work of separation less the cost of its two cuts, which is the potential's less what the bare slabs gain in DFT. Band edges are those of the unstrained bulk crystals in HSE06, plus any spin–orbit shift from r²SCAN in VASP, lined up by the atoms' potentials in each slab's middle, and followed to the interface along any field there.", "check_against_measurements": {"summary": "The valence offsets were compared with published measurements on 103 pairs, whatever face was measured, and the conduction offsets on 40, many of them derived from measured gaps. They were 0.91 and 0.93 eV off (root mean square). Half of the valence offsets were within 0.38 eV, but 19 missed by over 1 eV, and the worst by 3.9 eV. Sorted afterwards, those with a face that is said to be made neutral by a partly filled plane, or with a warning of a field, did no better than predicting no change, and those with a gap of over 6 eV were about 1.2 eV off. The work and the dipole are unchecked. About a fifth of the library was added after this comparison: most of its magnets, ordered alloys and semimetals, every crystal of over 24 atoms, and those with Pr, Nd or a noble gas.", "properties": {"valence offset": {"bar": "missed, with a mean error in a change of 0.92 eV, against a bar of 0.35 and 1.76 for predicting no change", "least_change_taken_as_resolved": "0.95 eV"}, "conduction offset": {"bar": "missed, with a mean error in a change of 0.70 eV, against a bar of 0.35 and 1.42 for predicting no change", "least_change_taken_as_resolved": "0.95 eV"}}}, "warnings": ["Nothing tests how far the two crystals would react in time, or whether this interface could be grown. Other faces, endings or oxygen contents can give very different values."], "substrate": {"formula": "Ge2ON2", "space_group": "Cmc2_1", "lattice_lengths_A": [9.301, 5.747, 5.109], "face": "(010)", "cells_in_the_ending": 1, "outer_planes_before_relaxing": "Ge₂N₂, O₂ at 0.7 Å, Ge₂N₂ at 1.3 Å, Ge₂N₂ at 2.9 Å", "on_the_relaxed_bare_face": "each element's outermost atom lies at a depth of 0.0 Å for O, 0.0 Å for N and 0.4 Å for Ge", "hse06_gap_eV": 4.46, "r2scan_rvv10_gap_without_spin_orbit_coupling_eV": 3.38, "spin_orbit_coupling_included": true, "bare_ionisation_energy_eV": 8.01, "bare_electron_affinity_eV": 3.56}, "film": {"formula": "MgWO4", "space_group": "P2/c", "lattice_lengths_A": [4.658, 5.651, 4.908], "face": "(010)", "cells_in_the_ending": 1, "outer_planes_before_relaxing": "MgO₂, W at 1.1 Å, O₂ at 1.5 Å, O₂ at 2.7 Å", "on_the_relaxed_bare_face": "each element's outermost atom lies at a depth of 0.0 Å for O, 0.5 Å for Mg and 1.1 Å for W", "note": "The lattice lengths are the unstrained crystal's, and the bare levels the strained film's.", "hse06_gap_eV": 4.81, "r2scan_rvv10_gap_without_spin_orbit_coupling_eV": 3.78, "spin_orbit_coupling_included": true, "bare_ionisation_energy_eV": 7.91, "bare_electron_affinity_eV": 3.09}, "fit": "2 cells of MgWO₄(010) on 1 of Ge₂ON₂(010), with [001] along [001], in 47.5 Å² and 166 atoms; the film is strained by +4.1% and −0.2% in the plane and −1.2% along its normal", "values": {"valence_offset_eV": -1.77, "conduction_offset_eV": -1.42, "work_of_separation_J_per_m2": 1.68, "shortest_distance_across_A": 1.9, "interface_dipole_eV": -1.88, "alignment": "staggered (type II), with the lower conduction edge in MgWO₄ and the higher valence edge in Ge₂ON₂"}, "standard_errors": {}, "definitions": {"valence_offset_eV": "The film's valence edge less the substrate's.", "conduction_offset_eV": "The film's conduction edge less the substrate's.", "work_of_separation_J_per_m2": "The energy to part the interface into two relaxed slabs, with the film still strained.", "shortest_distance_across_A": "The shortest distance between an atom of the substrate and one of the film.", "interface_dipole_eV": "How far joining raises the film's levels against the substrate's, from where a common vacuum level puts them."}, "search": ["the learned potential PET-MAD, with D3's dispersion, relaxed 32 placings of 2 pairs of endings, and has a work of separation of 1.62 J/m² for this one", "Ge₂ON₂ ends, before relaxing and in one cell of its face, in Ge₂N₂, O₂ at 0.7 Å, Ge₂N₂ at 1.3 Å, Ge₂N₂ at 2.9 Å", "MgWO₄ ends, before relaxing and in one cell of its face, in MgO₂, W at 1.1 Å, O₂ at 1.5 Å, O₂ at 2.7 Å"], "other_endings": ["in the same DFT with Ge₂ON₂ ending in O, Ge₂N₂ at 0.6 Å, Ge₂N₂ at 2.2 Å, O₂ at 2.9 Å (the cut goes through a plane of O₂, and leaves it partly filled, with O), which ranks 0.15 J/m² behind: valence offset −2.09 eV, conduction offset −1.73 eV, dipole −1.93 eV and work of separation 1.67 J/m², with a bare ionisation energy of 7.75 eV for Ge₂ON₂ and O–Ge nearest across (its joined cell's furthest atom, of Mg, moved 0.61 Å)"], "bonding": "shortest distance across 1.90 Å (O–Ge, the film's atom first); contacts within 1.17 times their covalent radii and 0.7 Å of both atoms' shortest: O–Ge 4.2 per nm² at 1.90–1.92 Å, Mg–N 4.2 per nm² at 2.03–2.11 Å", "structure": {"cell_A": [[5.109, 0.0, 0.0], [0.0, 9.301, 0.0], [0.0, 0.0, 56.0]], "symbols": "N N Ge Ge O O Ge Ge N N N N Ge Ge O O Ge Ge N N N N Ge Ge O O Ge Ge N N N N Ge Ge O O Ge Ge N N N N Ge Ge O O Ge Ge N N N N Ge Ge O O Ge Ge N N N N Ge Ge O O Ge Ge N N O O Mg W O O O O W Mg O O O O Mg W O O O O W Mg O O O O Mg W O O O O W Mg O O O O Mg W O O O O W Mg O O O O Mg W O O O O W Mg O O O O Mg W O O O O W Mg O O O O Mg W O O O O W Mg O O O O Mg W O O O O W Mg O O", "substrate_atoms": 70, "positions_from_the_learned_potential_A": [[3.27, 6.45, 7.43], [3.27, 2.85, 7.43], [4.92, 6.18, 7.78], [4.92, 3.13, 7.78], [0.58, 4.65, 7.36], [2.81, 0.0, 8.14], [2.59, 7.62, 8.62], [2.59, 1.68, 8.62], [0.81, 7.23, 8.84], [0.8, 2.07, 8.84], [3.32, 1.87, 10.33], [3.32, 7.43, 10.33], [0.01, 1.63, 10.46], [0.01, 7.68, 10.46], [0.5, 0.0, 10.89], [2.97, 4.65, 11.0], [2.57, 3.02, 11.54], [2.57, 6.28, 11.54], [0.78, 2.73, 11.69], [0.78, 6.57, 11.69], [3.33, 6.56, 13.18], [3.33, 2.74, 13.18], [0.02, 6.27, 13.33], [0.02, 3.03, 13.33], [0.46, 4.65, 13.85], [3.02, 0.0, 13.89], [2.57, 7.68, 14.41], [2.57, 1.62, 14.41], [0.78, 7.39, 14.56], [0.78, 1.91, 14.56], [3.33, 1.91, 16.05], [3.33, 7.39, 16.05], [0.02, 1.62, 16.2], [0.02, 7.68, 16.2], [0.46, 0.0, 16.72], [3.02, 4.65, 16.76], [2.57, 3.03, 17.28], [2.57, 6.27, 17.28], [0.78, 2.74, 17.43], [0.78, 6.56, 17.43], [3.33, 6.56, 18.93], [3.33, 2.74, 18.93], [0.02, 6.27, 19.07], [0.02, 3.03, 19.07], [0.46, 4.65, 19.6], [3.02, 0.0, 19.63], [2.57, 7.68, 20.16], [2.57, 1.62, 20.16], [0.78, 7.39, 20.31], [0.78, 1.91, 20.31], [3.33, 1.9, 21.79], [3.34, 7.37, 21.78], [0.01, 1.63, 21.96], [0.02, 7.68, 21.94], [0.44, 9.3, 22.48], [3.0, 4.61, 22.51], [2.56, 3.0, 23.05], [2.58, 6.24, 23.0], [0.76, 2.77, 23.18], [0.78, 6.51, 23.12], [3.36, 6.6, 24.61], [3.33, 2.63, 24.67], [0.04, 6.29, 24.78], [0.01, 2.94, 24.87], [0.18, 4.62, 25.43], [3.12, 9.24, 25.65], [2.5, 7.59, 25.86], [2.48, 1.57, 25.89], [0.78, 7.2, 26.13], [0.74, 1.82, 26.06], [1.18, 6.77, 48.64], [4.48, 9.02, 48.64], [2.83, 5.57, 48.11], [0.27, 7.89, 47.59], [3.84, 6.87, 47.11], [1.82, 8.92, 47.11], [4.38, 8.91, 45.91], [1.27, 6.88, 45.91], [2.83, 7.89, 45.48], [0.27, 0.92, 44.68], [2.08, 9.09, 44.39], [3.58, 6.7, 44.39], [1.0, 6.7, 43.04], [4.66, 9.08, 43.04], [2.83, 5.57, 42.78], [0.27, 7.89, 41.92], [3.79, 6.88, 41.54], [1.87, 8.9, 41.54], [4.42, 8.9, 40.31], [1.23, 6.88, 40.31], [2.83, 7.89, 39.93], [0.27, 0.92, 39.07], [2.1, 9.08, 38.81], [3.56, 6.7, 38.81], [1.0, 6.7, 37.46], [4.66, 9.08, 37.46], [2.83, 5.57, 37.19], [0.27, 7.89, 36.33], [3.79, 6.88, 35.95], [1.87, 8.9, 35.95], [4.42, 8.9, 34.73], [1.23, 6.88, 34.73], [2.83, 7.89, 34.35], [0.27, 0.92, 33.49], [2.1, 9.08, 33.22], [3.56, 6.7, 33.22], [1.0, 6.7, 31.91], [4.62, 9.12, 31.84], [2.84, 5.56, 31.63], [0.23, 7.84, 30.79], [3.74, 6.94, 30.35], [1.83, 8.94, 30.51], [4.32, 9.07, 29.14], [1.11, 7.01, 29.19], [2.71, 8.18, 28.89], [0.07, 1.16, 27.86], [1.8, 0.0, 27.93], [3.31, 7.08, 27.49], [1.18, 2.12, 48.64], [4.48, 4.37, 48.64], [2.83, 0.92, 48.11], [0.27, 3.24, 47.59], [3.84, 2.22, 47.11], [1.82, 4.27, 47.11], [4.38, 4.26, 45.91], [1.27, 2.23, 45.91], [2.83, 3.24, 45.48], [0.27, 5.57, 44.68], [2.08, 4.44, 44.39], [3.58, 2.05, 44.39], [1.0, 2.05, 43.04], [4.66, 4.43, 43.04], [2.83, 0.92, 42.78], [0.27, 3.24, 41.92], [3.79, 2.23, 41.54], [1.87, 4.25, 41.54], [4.42, 4.25, 40.31], [1.23, 2.23, 40.31], [2.83, 3.24, 39.93], [0.27, 5.57, 39.07], [2.1, 4.43, 38.81], [3.56, 2.05, 38.81], [1.0, 2.05, 37.46], [4.66, 4.43, 37.46], [2.83, 0.92, 37.19], [0.27, 3.24, 36.33], [3.79, 2.23, 35.95], [1.87, 4.25, 35.95], [4.42, 4.25, 34.73], [1.23, 2.23, 34.73], [2.83, 3.24, 34.35], [0.27, 5.57, 33.49], [2.1, 4.43, 33.22], [3.56, 2.05, 33.22], [1.02, 2.08, 31.86], [4.65, 4.49, 31.74], [2.85, 0.96, 31.65], [0.26, 3.19, 30.7], [3.79, 2.31, 30.3], [1.89, 4.31, 30.32], [4.33, 4.42, 28.9], [1.11, 2.41, 29.1], [2.72, 3.55, 28.68], [0.26, 5.89, 27.69], [1.91, 4.63, 27.61], [3.32, 2.18, 27.5]], "relaxed_positions_A": [[3.27, 6.45, 7.43], [3.27, 2.85, 7.43], [4.92, 6.18, 7.78], [4.92, 3.13, 7.78], [0.58, 4.65, 7.36], [2.81, 0.0, 8.14], [2.59, 7.62, 8.62], [2.59, 1.68, 8.62], [0.81, 7.23, 8.84], [0.8, 2.07, 8.84], [3.32, 1.87, 10.33], [3.32, 7.43, 10.33], [0.01, 1.63, 10.46], [0.01, 7.68, 10.46], [0.5, 0.0, 10.89], [2.97, 4.65, 11.0], [2.57, 3.02, 11.54], [2.57, 6.28, 11.54], [0.78, 2.73, 11.69], [0.78, 6.57, 11.69], [3.33, 6.56, 13.18], [3.33, 2.74, 13.18], [0.02, 6.27, 13.33], [0.02, 3.03, 13.33], [0.46, 4.65, 13.85], [3.02, 0.0, 13.89], [2.57, 7.68, 14.41], [2.57, 1.62, 14.41], [0.78, 7.39, 14.56], [0.78, 1.91, 14.56], [3.33, 1.91, 16.05], [3.33, 7.39, 16.05], [0.02, 1.62, 16.2], [0.02, 7.68, 16.2], [0.46, 0.0, 16.72], [3.02, 4.65, 16.76], [2.57, 3.03, 17.28], [2.57, 6.27, 17.28], [0.78, 2.74, 17.43], [0.78, 6.56, 17.43], [3.33, 6.56, 18.93], [3.33, 2.74, 18.93], [0.02, 6.27, 19.07], [0.02, 3.03, 19.07], [0.46, 4.65, 19.6], [3.02, 0.0, 19.63], [2.57, 7.68, 20.16], [2.57, 1.62, 20.16], [0.78, 7.39, 20.31], [0.78, 1.91, 20.31], [3.33, 1.9, 21.8], [3.34, 7.37, 21.78], [0.02, 1.63, 21.96], [0.02, 7.68, 21.94], [0.45, 9.3, 22.48], [3.03, 4.61, 22.55], [2.56, 2.99, 23.06], [2.58, 6.24, 23.0], [0.76, 2.77, 23.2], [0.78, 6.51, 23.13], [3.36, 6.61, 24.61], [3.33, 2.63, 24.68], [0.04, 6.29, 24.79], [0.01, 2.94, 24.89], [0.18, 4.63, 25.47], [3.13, 9.24, 25.7], [2.49, 7.59, 25.86], [2.48, 1.57, 25.89], [0.78, 7.2, 26.15], [0.75, 1.83, 26.09], [1.14, 6.78, 48.65], [4.45, 9.03, 48.66], [2.79, 5.58, 48.13], [0.24, 7.91, 47.61], [3.8, 6.89, 47.13], [1.78, 8.93, 47.13], [4.34, 8.93, 45.93], [1.24, 6.9, 45.93], [2.79, 7.91, 45.5], [0.24, 0.93, 44.7], [2.04, 9.11, 44.41], [3.55, 6.71, 44.41], [0.97, 6.72, 43.06], [4.62, 9.1, 43.06], [2.79, 5.58, 42.8], [0.24, 7.91, 41.94], [3.75, 6.9, 41.56], [1.83, 8.91, 41.56], [4.39, 8.92, 40.33], [1.2, 6.9, 40.33], [2.79, 7.91, 39.95], [0.24, 0.93, 39.09], [2.07, 9.1, 38.83], [3.52, 6.72, 38.83], [0.97, 6.72, 37.47], [4.62, 9.1, 37.48], [2.79, 5.58, 37.21], [0.24, 7.91, 36.35], [3.75, 6.9, 35.97], [1.83, 8.91, 35.97], [4.39, 8.92, 34.75], [1.2, 6.9, 34.74], [2.79, 7.91, 34.36], [0.24, 0.93, 33.51], [2.07, 9.1, 33.24], [3.52, 6.72, 33.24], [0.96, 6.71, 31.92], [4.59, 9.12, 31.87], [2.81, 5.58, 31.62], [0.21, 7.86, 30.79], [3.72, 6.94, 30.37], [1.81, 8.94, 30.52], [4.31, 9.05, 29.16], [1.12, 6.98, 29.21], [2.7, 8.14, 28.89], [0.07, 1.13, 27.87], [1.8, -0.02, 27.95], [3.32, 7.06, 27.49], [1.14, 2.13, 48.65], [4.45, 4.38, 48.66], [2.79, 0.93, 48.13], [0.24, 3.26, 47.61], [3.8, 2.24, 47.13], [1.78, 4.28, 47.13], [4.34, 4.27, 45.93], [1.24, 2.25, 45.93], [2.79, 3.26, 45.5], [0.24, 5.58, 44.7], [2.04, 4.46, 44.41], [3.55, 2.06, 44.41], [0.97, 2.07, 43.06], [4.62, 4.45, 43.06], [2.79, 0.93, 42.8], [0.24, 3.26, 41.94], [3.75, 2.25, 41.56], [1.83, 4.26, 41.56], [4.39, 4.27, 40.33], [1.2, 2.25, 40.33], [2.79, 3.26, 39.95], [0.24, 5.58, 39.09], [2.07, 4.45, 38.83], [3.52, 2.07, 38.83], [0.97, 2.07, 37.47], [4.62, 4.45, 37.48], [2.79, 0.93, 37.21], [0.24, 3.26, 36.35], [3.75, 2.25, 35.97], [1.83, 4.26, 35.97], [4.39, 4.27, 34.75], [1.2, 2.25, 34.74], [2.79, 3.26, 34.36], [0.24, 5.58, 33.51], [2.07, 4.45, 33.24], [3.52, 2.07, 33.24], [0.99, 2.09, 31.88], [4.62, 4.49, 31.77], [2.82, 0.98, 31.63], [0.24, 3.21, 30.71], [3.77, 2.3, 30.32], [1.87, 4.31, 30.35], [4.33, 4.39, 28.95], [1.11, 2.38, 29.13], [2.72, 3.51, 28.71], [0.28, 5.84, 27.69], [1.92, 4.59, 27.64], [3.33, 2.16, 27.51]], "largest_force_eV_per_A": 0.043}, "run_times": ["structure search with the learned potential PET-MAD and D3 (166 atoms): 806 s on 16 vCPUs (AMD EPYC).", "r²SCAN+rVV10 potentials and edges of a bulk crystal in our DFT code, 2 runs (10 to 12 atoms): 5 s each on 16 vCPUs (AMD EPYC).", "HSE06 band edges of a bulk crystal in our DFT code, 2 runs (10 to 12 atoms): 13 to 33 s each on 16 vCPUs (AMD EPYC).", "r²SCAN+rVV10 relaxation of a slab in our DFT code, 5 runs (70 to 166 atoms): 70 to 641 s each on 16 vCPUs (AMD EPYC, Intel Xeon).", "r²SCAN+rVV10 single point of a slab in our DFT code, 5 runs (70 to 166 atoms): 18 to 108 s each on 16 vCPUs (AMD EPYC)."]}